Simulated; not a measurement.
{"formula": "CuRu2O6", "space_group": "P4_2/mnm", "property": "surface energy and work function", "of": {"face": "(1 0 0)", "termination": "2 O (out of 3 O), with O (out of 3 O) at 0.52 Å, CuRu2 at 1.37 Å, 3 O at 2.25 Å and 3 O at 2.76 Å beneath it as cut"}, "method": {"name": "r²SCAN on a slab", "program": "dft"}, "notes": ["The cut isn't flat, but goes round some atoms.", "The slab is bare and stoichiometric. A learned potential (PET-OMat) chose its cut and starting positions, from which r²SCAN relaxed it.", "The remaining notes are on the crystal's structure and ground state.", "Without a U, r²SCAN can turn an insulating oxide or halide with moments into a metal.", "r²SCAN can give a metal moments that are too large, or that the real one lacks, and can choose the wrong order."], "caution": "Some of these results are doubtful; see the notes after them.", "structure": {"cell": {"a": 4.546, "c": 9.036}, "sites": [["Cu", "2a", 0, 0, 0], ["Ru", "4e", 0, 0, 0.3313], ["O", "4f", 0.3133, 0.3133, 0], ["O", "8j", 0.3011, 0.3011, 0.3286]], "relaxed_in": "r²SCAN", "starting_structure": "a guess, made by putting other elements into another crystal's structure, and relaxing or resizing it with learned potentials", "slab": {"atoms": 108, "thickness_A": 13.6, "surface_cell": {"a": 9.09, "b": 10.12, "gamma": 116.7}}}, "values": {"surface_energy_J_per_m2": null, "work_function_eV": null}, "ground_state": {"method": "r²SCAN", "program": "dft", "energy_above_hull_meV_per_atom": 0, "magnetic_order": "ferrimagnetic"}, "notes_on_the_results": {"notes": ["Those differ slightly, which adds to the error of any difference between the runs, and can by itself fail a check.", "The slab, or the cell that it's set against, may not have kept the crystal's state of spins and orbitals. So its figures are unreliable, and none is given as a value.", "The cut breaks 14.6 Cu–O (2.01 Å) and 9.7 Ru–O (1.92 to 1.94 Å) bonds per nm², for the two new faces together.", "The remaining notes are on the crystal's structure and ground state.", "In its magnetic order, a distortion shifts atoms by up to 0.01 Å, which is averaged out in the structure that is given.", "The ground state leaves out spin–orbit coupling, which is strong on Ru, and can change or remove the moments, and with them the order and any gap."], "on_the_method": {"known_error": "None applies, since it gives no value."}}, "run_times": {"this_property": ["The learned potential PET-OMat, first guess at the structure, which DFT may not use (36 atoms): 12 s on 4 vCPUs (AMD EPYC).", "The learned potential PET-OMat, screening and relaxations of candidate slabs, 5 runs: from 17 s (at most 96 atoms) to 7.7 min (at most 144 atoms, 6 faces) on 16 vCPUs (AMD EPYC), summing to 18 min.", "r²SCAN relaxation in a fixed cell, 5 runs (spin-polarised, cell with vacuum): from 7.5 min (108 atoms, 16 k-points, 7 steps) to 12 min (108 atoms, 16 k-points, 9 steps) on 16 vCPUs (AMD EPYC), summing to 45 min.", "r²SCAN single point, 7 runs (spin-polarised): from 4.4 min (36 atoms, 648 k-points) to 9.3 min (108 atoms, 36 k-points, cell with vacuum) on 16 vCPUs (AMD EPYC), summing to 51 min.", "r²SCAN relaxation in a fixed cell, with its SCF unconverged, 2 runs (108 atoms, 16 k-points, spin-polarised, cell with vacuum): 2.4 to 3.6 h each on 16 vCPUs (AMD EPYC).", "r²SCAN relaxation in a fixed cell, 2 runs (108 atoms, 16 k-points, spin-polarised, cell with vacuum, 19 steps): 16 h each on 32 vCPUs (Intel Xeon).", "Together these used 1156 vCPU-hours.", "These runs were for 4 cuts of its faces together."]}}